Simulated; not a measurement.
{"formula": "Sc2PtSn2", "space_group": "C2/m", "property": "Bader charges", "method": {"name": "r²SCAN, with Bader's analysis of the density", "program": "our DFT code", "known_error": "In our tests on over 100 crystals, our DFT code's and VASP's mean charges of an element differed by 0.01 e in the median, and by about 0.3 e at most, in perchlorates, where our DFT code's match a calculation with all the electrons."}, "notes": ["Sites are numbered by element in the order of the structure's list, and are given only where an element's atoms differ by 0.05 e or more.", "A Bader charge is not an oxidation state: in a salt it's usually smaller, and in an alloy it also counts how the atoms share the space.", "Our own script averages the atoms' charges, and gives any maximum of the density on a bond between two like atoms of a non-metal or metalloid to those atoms.", "Electrons between the atoms, as in an electride, count as an atom's unless the density has a maximum there.", "The values leave out spin–orbit coupling."], "values": {"mean_charges_e": {"Sc": 1.54, "Pt": -1.88, "Sn": -0.6}, "charges_of_unlike_sites_e": {"Sn1": -0.09, "Sn2": -1.12}, "mean_basin_volumes_Å3": {"Sc": 12.5, "Pt": 27.6, "Sn": 27.8}}, "structure": {"cell": {"a": 10.471, "b": 4.291, "c": 10.64, "beta": 115.18}, "sites": [["Sc", "4i", -0.011, 0, 0.3187], ["Sc", "4i", 0.1768, 0, 0.1268], ["Pt", "4i", 0.2898, 0, 0.685], ["Sn", "4i", 0.3489, 0, 0.4525], ["Sn", "4i", 0.4492, 0, 0.1078]], "relaxed_in": "r²SCAN", "starting_structure": "a guess, made by putting other elements into a structure that a learned potential had relaxed, and scaling its cell"}, "ground_state": {"method": "r²SCAN", "program": "our DFT code", "energy_above_hull_meV_per_atom": 88, "magnetic_order": "none"}, "run_times": {"this_property": ["Our DFT code, r²SCAN single point with Bader charges (10 atoms, 480 k-points): 17 s on 16 vCPUs (AMD EPYC)."]}}